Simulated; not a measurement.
{"reaction": "Si(CH3)3(OCH3) + Si(OH)(OSiH3)3 → Si(CH3)3(OSi(OSiH3)3) + CH3OH", "site": "Si(OH)(OSiH3)3 stands for a lone silanol. The surface is silica.", "what": "Exchange. It breaks Si–O and H–O, and makes Si–O and H–O.", "about": "In area-selective deposition, unwanted growth often starts at a few sites or flaws of the surface that should stay bare. This is one first reaction at such a site, of a precursor, a fragment of one, an inhibitor, a co-reactant or a by-product. The second reactant is a small molecule that stands for one site of a surface, and its other groups only cap the bonds that would go on into the solid. It's free in the gas, so it lacks the solid's stiffness, crowding and neighbouring sites, and a cap that bends round and binds can set a value or a trend. Each molecule is taken as a monomer, though some dimerise, as many of Al's do. The entropies and rates are those of two free molecules, so they don't give a chance of sticking to a surface. The reaction was listed by rule, so the same pair may react faster in another way, and its molecules may never have been made. A complex may be held by a cap, and needn't be the lowest. Formulas show which atoms were joined at the start, and no multiple bonds.", "method": {"program": "PySCF 2.15.1, in Gaussian basis sets with density fitting. Elements beyond Kr have scalar-relativistic core potentials, and lighter ones no relativity.", "search": "The learned potential OrbMol-v2 searched each molecule's shapes, conformers and spins. It sought the path from random guesses with the bonds half made, and by drawing the free molecules together, and followed each saddle down on both sides. Isomers of one complex are taken to interconvert freely.", "structures": "The lowest few forms of each molecule and the lowest path's saddles were relaxed in ωB97X-D3(BJ), in def2-TZVP with def2-SVP on C and H. So were that path's intermediates, and the reactants' complex and the deepest one where the potential binds them by over 34 kJ/mol, in one whole spin. That functional also gave the harmonic vibrations (by finite differences), the dipoles, the Mayer bond orders and the Hirshfeld charges, whose free atoms are spherical, spin-restricted Hartree–Fock ones.", "energies": "Single points on those structures in def2-TZVPD, with no counterpoise correction. ωB97M-V is the main method, and each molecule has the spin that is lowest in it. Open shells are unrestricted, and so is a singlet saddle, pair's complex or molecule with a partly filled d shell, where ωB97X-D3(BJ) finds that lower. Those states were tested for stability only in that functional, from which the others start. The d⁰ molecules of Cr, Ru and Os were tested too, unless a doubt says otherwise, but are taken as open shells only where all four functionals prefer that by 8 kJ/mol or more, since exact exchange favours it. Other singlet molecules are restricted and untested. r²SCAN has no exact exchange, and usually puts barriers too low. Spin–orbit coupling is left out, but for the levels of free O, OH and halogen atoms, which are from separate first-order PBE0 runs in our DFT code.", "thermal_terms": "Ideal gases at 1 bar, of rigid rotors with unscaled harmonic vibrations, each in one conformer. The entropy of modes under about 100 cm⁻¹ is damped by Grimme's formula. All the methods share these terms.", "rates": "Transition-state theory from the free reactants over each saddle, with Eckart's tunnelling. That is in series with their meeting, as hard spheres 5 Å across, and with the products' parting, by detailed balance with such a meeting (or for a single product, with its falling apart at kT/h). They're forward rates, in the limit of high pressure, with any complex in a steady state. An error of 10 kJ/mol changes one eightfold at 300 °C. The shared entropies' error can be tenfold too, and isn't in the spread."}, "known_errors": ["Against measurements on small molecules, ωB97M-V missed three of our five marks. Its reaction enthalpies are off by 7 kJ/mol on average (8%) in 27 cases with no transition metal, which passed, and by 20 (24%) in 14 with one, which missed. Its 16 rates of abstraction are off threefold on average, which passed. Its 12 other rates are off twentyfold, and their changes between like cases by 106%, which missed. The worst are its only two of transition metals: Ti(NMe2)4 with NH3 is ten million times too slow, for no known reason, and Fe(CO)4 with H2, which changes spin, 20,000 times too fast. Its 20 activation energies are off by 7 kJ/mol (42%), which missed. In that order CCSD(T), which lacks that Ti case, is off by 6%, 16%, elevenfold, eightfold and 21%. Four more cases have no calculated rate. Nearly all the rates are of silanes and germanes, and none is of Mo, W, Ru, Rh or Ir, nor of an exchange between centres, a silylation, an addition to an oxo or a transfer of O.", "In 47 random cases with a rate, most of them small, a separate search from other random starts gave one over ten times higher in 1 (2%), by 300,000 times, and over ten times lower in 2.", "DFT refines only the potential's lowest saddle for a stage, unless that fails. ", "No site's model was checked against a measurement on a surface. So a small difference between two sites may be chance."], "molecules": {"Si(CH3)3(OCH3)": {"spin": "singlet", "reacting_bonds": ["Si–O 1.66 Å, order 1.12"], "charges_e": ["Si +0.43"], "dipole_D": 1.14, "symmetry_number": 1}, "Si(OH)(OSiH3)3": {"spin": "singlet", "reacting_bonds": ["H–O 0.96 Å, order 0.93"], "dipole_D": 0.85, "symmetry_number": 1}, "Si(CH3)3(OSi(OSiH3)3)": {"spin": "singlet", "reacting_bonds": ["Si–O 1.66 Å, order 1.03"], "charges_e": ["Si +0.46"], "dipole_D": 1.66, "symmetry_number": 1}, "CH3OH": {"spin": "singlet", "reacting_bonds": ["H–O 0.96 Å, order 0.98"], "dipole_D": 1.78, "symmetry_number": 1}}, "reaction_enthalpy_at_298_K_kJ_mol": {"ωB97M-V": -25.6, "PW6B95-D3(BJ)": -29.1, "PBE0-D3(BJ)": -28.2, "r²SCAN-D4": -25.1, "range": "4.0 kJ/mol, 15% of their mean size", "signs": "agree"}, "of_which_zero_point_kJ_mol": 2.1, "reaction_entropy_at_298_K_J_mol_K": -36.0, "ωB97M-V_reaction_free_energy_at_1_bar_kJ_mol": {"100 °C": -11.9, "200 °C": -7.8, "300 °C": -3.6, "400 °C": 0.6}, "paths": [{"whole_spin": "singlet", "tries": 224, "path": "The lowest found. A lower one may exist.", "stages": [{"saddle_between": "the reactants' complex and the products' complex, by descents on the potential, whose saddle is like this one", "imaginary_mode_cm-1": "224i", "enthalpy_over_the_free_reactants_at_298_K_kJ_mol": {"ωB97M-V": 86.0, "PW6B95-D3(BJ)": 85.7, "PBE0-D3(BJ)": 84.9, "r²SCAN-D4": 84.9, "range": "1.1 kJ/mol, 1% of their mean size", "signs": "agree"}, "of_which_zero_point_kJ_mol": 6.3, "entropy_at_298_K_J_mol_K": -226.6, "parting": ["Si–O 1.87 Å, order 0.68", "H–O 1.44 Å, order 0.19"], "forming": ["Si–O 2.07 Å, order 0.49", "H–O 1.04 Å, order 0.74"], "charge_on_the_first_reactants_atoms_e": 0.21, "structure_Å": "C 0.00 0.00 0.00; H 0.91 0.08 -0.61; H -0.86 -0.20 -0.65; H -0.16 0.94 0.56; O 0.16 -1.11 0.90; Si 1.27 -1.09 2.41; C 1.82 -2.76 3.01; H 1.41 -3.54 2.34; H 1.42 -2.97 4.01; H 2.91 -2.86 3.01; C 1.08 0.37 3.57; H 0.40 1.12 3.11; H 2.05 0.87 3.73; H 0.65 0.09 4.54; C 2.76 -0.52 1.36; H 3.65 -0.53 2.00; H 2.96 -1.21 0.51; H 2.66 0.50 0.96; O -0.66 -1.65 2.91; H -0.65 -1.33 1.50; Si -1.54 -1.83 4.23; O -0.62 -2.17 5.53; Si -0.56 -1.58 7.06; H 0.48 -2.34 7.80; H -0.20 -0.14 7.04; H -1.87 -1.74 7.74; O -2.38 -0.48 4.60; Si -2.67 0.98 3.91; H -1.88 2.03 4.59; H -2.30 0.96 2.47; H -4.12 1.29 4.03; O -2.61 -3.04 4.01; Si -2.65 -4.17 2.81; H -3.79 -5.08 3.09; H -1.39 -4.95 2.76; H -2.87 -3.52 1.49"}], "lowest_complexes_found": [{"what": "the products' complex", "enthalpy_over_the_free_reactants_at_298_K_kJ_mol": {"ωB97M-V": -58.3, "PW6B95-D3(BJ)": -60.1, "PBE0-D3(BJ)": -56.4, "r²SCAN-D4": -55.5, "range": "4.6 kJ/mol, 8% of their mean size", "signs": "agree"}, "entropy_at_298_K_J_mol_K": -204.3, "parting": ["Si–O 4.07 Å, order 0.00", "H–O 2.10 Å, order 0.02"], "forming": ["Si–O 1.67 Å, order 1.01", "H–O 0.97 Å, order 0.94"], "charge_on_the_first_reactants_atoms_e": 0.18}, {"what": "the reactants' complex", "enthalpy_over_the_free_reactants_at_298_K_kJ_mol": {"ωB97M-V": -42.9, "PW6B95-D3(BJ)": -43.7, "PBE0-D3(BJ)": -45.5, "r²SCAN-D4": -43.6, "range": "2.6 kJ/mol, 6% of their mean size", "signs": "agree"}, "entropy_at_298_K_J_mol_K": -188.2, "parting": ["Si–O 1.68 Å, order 0.98", "H–O 0.98 Å, order 0.90"], "forming": ["Si–O 3.79 Å, order 0.00", "H–O 1.78 Å, order 0.06"], "charge_on_the_first_reactants_atoms_e": 0.12}]}], "rates": {"°C": [100, 200, 300, 400], "log10_rate_constant_cm3_per_molecule_and_s": {"ωB97M-V": [-30.3, -27.7, -25.9, -24.6], "PW6B95-D3(BJ)": [-30.3, -27.6, -25.8, -24.6], "PBE0-D3(BJ)": [-30.2, -27.5, -25.8, -24.5], "r²SCAN-D4": [-30.2, -27.5, -25.8, -24.5], "range": [0.1, 0.2, 0.1, 0.1]}, "ωB97M-V_log10_chance_per_collision": [-20.8, -18.1, -16.4, -15.2], "ωB97M-V_limited_at_300_°C_by": "a saddle", "ωB97M-V_tunnelling_factor_at_the_highest_saddle": [1.0, 1.0, 1.0, 1.0]}, "run_times": ["search over shapes, conformers and spins, with the learned potential OrbMol-v2, 3 runs (6 to 18 atoms): 12 to 70 s each on 4 vCPUs (AMD EPYC).", "ωB97X-D3(BJ) relaxations and vibrations, and single points in four functionals, in PySCF (18 atoms): 464 s on 8 vCPUs (AMD EPYC).", "ωB97X-D3(BJ) relaxations and vibrations, and single points in four functionals, in PySCF (18 atoms): 841 s on 16 vCPUs (AMD EPYC).", "search over shapes, conformers and spins, with the learned potential OrbMol-v2 (30 atoms): 91 s on 16 vCPUs (Intel Xeon).", "ωB97X-D3(BJ) relaxations and vibrations, and single points in four functionals, in PySCF (30 atoms): 2,949 s on 32 vCPUs (AMD EPYC).", "ωB97X-D3(BJ) relaxations and vibrations, and single points in four functionals, in PySCF (6 atoms): 31 s on 4 vCPUs (AMD EPYC).", "search for a reaction's path, with the learned potential OrbMol-v2, 2 runs (36 atoms): 903 to 1,447 s each on 16 vCPUs (AMD EPYC, Intel Xeon).", "ωB97X-D3(BJ) saddle search and vibrations, and single points in four functionals, in PySCF (36 atoms): 5,726 s on 32 vCPUs (AMD EPYC).", "ωB97X-D3(BJ) relaxation of a complex, its vibrations, and single points in four functionals, in PySCF, 2 runs (36 atoms): 5,215 to 6,083 s each on 32 vCPUs (AMD EPYC)."]}